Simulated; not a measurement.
{"material": "F-43m SiC(110) on Fm-3m MgS(100)", "family": "junctions of semiconductors and insulators", "design": {"substrate": "MgS", "film": "SiC", "fit": 1}, "method": "One abrupt interface between two stoichiometric slabs in vacuum, at 0 K, with the film strained to the substrate. Indices are on the axes of each space group's standard setting. Each crystal was relaxed beforehand in r²SCAN+rVV10 in VASP. The learned potential PET-MAD ranked its faces and endings, and with D3 chose the arrangement, and but for magnetic metals and some other magnets set the film's thinning and inner displacements and each slab's far face, which DFT holds as they are. r²SCAN+rVV10 in our DFT code (PAW, 480 eV, dipole correction) relaxed up to 6 Å on each side of the interface, and the same atoms of each slab alone, for up to three pairs of endings. The values are those of the pair with the highest work of separation less the cost of its two cuts, which is the potential's less what the bare slabs gain in DFT. Band edges are those of the unstrained bulk crystals in HSE06, plus any spin–orbit shift from r²SCAN in VASP, lined up by the atoms' potentials in each slab's middle, and followed to the interface along any field there.", "check_against_measurements": {"summary": "The valence offsets were compared with published measurements on 103 pairs, whatever face was measured, and the conduction offsets on 40, many of them derived from measured gaps. They were 0.91 and 0.93 eV off (root mean square). Half of the valence offsets were within 0.38 eV, but 19 missed by over 1 eV, and the worst by 3.9 eV. Sorted afterwards, those with a face that is said to be made neutral by a partly filled plane, or with a warning of a field, did no better than predicting no change, and those with a gap of over 6 eV were about 1.2 eV off. The work and the dipole are unchecked. About a fifth of the library was added after this comparison: most of its magnets, ordered alloys and semimetals, every crystal of over 24 atoms, and those with Pr, Nd or a noble gas.", "properties": {"valence offset": {"bar": "missed, with a mean error in a change of 0.92 eV, against a bar of 0.35 and 1.76 for predicting no change", "least_change_taken_as_resolved": "0.95 eV"}, "conduction offset": {"bar": "missed, with a mean error in a change of 0.70 eV, against a bar of 0.35 and 1.42 for predicting no change", "least_change_taken_as_resolved": "0.95 eV"}}}, "known_limit": "Our DFT code often warns that a k-mesh, which is shifted off Γ, lacks the crystal's symmetry. For 107 bulk crystals with that warning, the HSE06 gaps were within 0.1 eV of VASP's. Its effect on the slabs is untested.", "warnings": ["Nothing tests how far the two crystals would react in time, or whether this interface could be grown. Other faces, endings or oxygen contents can give very different values."], "caution": "Some of these results are doubtful; see the notes after them.", "substrate": {"formula": "MgS", "space_group": "Fm-3m", "lattice_lengths_A": [5.18, 5.18, 5.18], "face": "(100)", "cells_in_the_ending": 1, "outer_planes_before_relaxing": "MgS, MgS at 2.6 Å", "on_the_relaxed_bare_face": "each element's outermost atom lies at a depth of 0.0 Å for S and 0.2 Å for Mg", "hse06_gap_eV": 3.83, "r2scan_rvv10_gap_without_spin_orbit_coupling_eV": 3.46, "spin_orbit_coupling_included": false, "bare_ionisation_energy_eV": 6.0, "bare_electron_affinity_eV": 2.16}, "film": {"formula": "SiC", "space_group": "F-43m", "lattice_lengths_A": [4.35, 4.35, 4.35], "face": "(110)", "cells_in_the_ending": 1, "outer_planes_before_relaxing": "SiC, SiC at 1.5 Å", "on_the_relaxed_bare_face": "each element's outermost atom lies at a depth of 0.0 Å for C and 0.2 Å for Si", "note": "The lattice lengths are the unstrained crystal's, and the bare levels the strained film's.", "hse06_gap_eV": 2.22, "r2scan_rvv10_gap_without_spin_orbit_coupling_eV": 1.68, "spin_orbit_coupling_included": false, "bare_ionisation_energy_eV": 6.73, "bare_electron_affinity_eV": 4.51}, "fit": "6 cells of SiC(110) on 6 of MgS(100), with [1-1-1] along [011], in 80.5 Å² and 228 atoms; the film is strained by +3.1% and −2.8% in the plane and −0.1% along its normal", "values": {"valence_offset_eV": -0.13, "conduction_offset_eV": -1.74, "work_of_separation_J_per_m2": 0.62, "shortest_distance_across_A": 2.18, "interface_dipole_eV": 0.6, "alignment": "between types I and II, as the two valence edges are nearly level"}, "standard_errors": {}, "definitions": {"valence_offset_eV": "The film's valence edge less the substrate's.", "conduction_offset_eV": "The film's conduction edge less the substrate's.", "work_of_separation_J_per_m2": "The energy to part the interface into two relaxed slabs, with the film still strained.", "shortest_distance_across_A": "The shortest distance between an atom of the substrate and one of the film.", "interface_dipole_eV": "How far joining raises the film's levels against the substrate's, from where a common vacuum level puts them."}, "search": ["the learned potential PET-MAD, with D3's dispersion, relaxed 32 placings, and has a work of separation of 0.65 J/m² for this one", "MgS ends, before relaxing and in one cell of its face, in MgS, MgS at 2.6 Å", "SiC ends, before relaxing and in one cell of its face, in SiC, SiC at 1.5 Å"], "other_endings": [], "bonding": "shortest distance across 2.18 Å (C–Mg, the film's atom first); contacts within 1.17 times their covalent radii and 0.7 Å of both atoms' shortest: C–Mg 3.7 per nm² at 2.18–2.30 Å, Si–S 2.5 per nm² at 2.23–2.25 Å, Si–Mg 2.5 per nm² at 2.86–2.95 Å", "structure": {"cell_A": [[7.326, 0.0, 0.0], [0.0, 10.989, 0.0], [0.0, 0.0, 50.4]], "symbols": "Mg S Mg S Mg S Mg S Mg S Mg S Mg S Mg S Mg S Mg S Mg S Mg S Mg S Mg S Mg S Mg S Mg S Mg S Mg S Mg S Mg S Mg S Mg S Mg S Mg S Mg S Mg S Mg S Mg S Mg S Mg S Mg S Mg S Mg S Mg S Mg S Mg S Mg S Mg S Mg S Mg S Mg S Si C Si C Si C Si C Si C Si C Si C Si C Si C Si C Si C Si C Si C Si C Si C Si C Si C Si C Si C Si C Si C Si C Si C Si C Si C Si C Si C Si C Si C Si C Si C Si C Si C Si C Si C Si C Si C Si C Si C Si C Si C Si C Si C Si C Si C Si C Si C Si C Si C Si C Si C Si C Si C Si C Si C Si C Si C Si C Si C Si C Si C Si C Si C Si C Si C Si C Si C Si C Si C Si C Si C Si C", "substrate_atoms": 84, "positions_from_the_learned_potential_A": [[3.66, 3.66, 7.58], [1.83, 1.83, 7.4], [1.83, 1.83, 10.01], [7.33, 3.66, 10.09], [0.0, 0.0, 12.66], [1.83, 1.83, 12.66], [1.83, 1.83, 15.25], [3.66, 0.0, 15.25], [0.0, 0.0, 17.84], [1.83, 1.83, 17.84], [1.82, 1.81, 20.55], [0.03, 10.97, 20.53], [0.99, 0.24, 24.1], [2.49, 1.75, 23.06], [3.66, 7.32, 7.58], [1.83, 5.49, 7.4], [1.83, 5.49, 10.01], [7.33, 7.32, 10.09], [0.0, 3.66, 12.66], [1.83, 5.49, 12.66], [1.83, 5.49, 15.25], [3.66, 3.66, 15.25], [0.0, 3.66, 17.84], [1.83, 5.49, 17.84], [1.78, 5.51, 20.46], [7.31, 3.64, 20.49], [7.04, 4.03, 23.86], [1.61, 5.5, 23.02], [3.66, 10.99, 7.58], [1.83, 9.15, 7.4], [1.83, 9.16, 10.01], [7.33, 10.99, 10.09], [0.0, 7.33, 12.66], [1.83, 9.16, 12.66], [1.83, 9.16, 15.25], [3.66, 7.33, 15.25], [0.0, 7.33, 17.84], [1.83, 9.16, 17.84], [1.85, 9.18, 20.29], [7.3, 7.37, 20.46], [7.12, 7.35, 22.94], [1.55, 8.78, 24.05], [7.32, 3.66, 7.58], [5.49, 1.83, 7.4], [5.49, 1.83, 10.01], [3.66, 3.66, 10.09], [3.66, 0.0, 12.66], [5.49, 1.83, 12.66], [5.49, 1.83, 15.25], [7.33, 0.0, 15.25], [3.66, 0.0, 17.84], [5.49, 1.83, 17.84], [5.63, 1.85, 20.23], [3.74, 0.03, 20.44], [4.39, 0.23, 22.9], [6.3, 1.54, 23.95], [7.32, 7.32, 7.58], [5.49, 5.49, 7.4], [5.49, 5.49, 10.01], [3.66, 7.32, 10.09], [3.66, 3.66, 12.66], [5.49, 5.49, 12.66], [5.49, 5.49, 15.25], [7.33, 3.66, 15.25], [3.66, 3.66, 17.84], [5.49, 5.49, 17.84], [5.45, 5.5, 20.47], [3.71, 3.64, 20.42], [3.41, 3.94, 22.85], [5.28, 5.51, 23.15], [7.32, 10.99, 7.58], [5.49, 9.15, 7.4], [5.49, 9.16, 10.01], [3.66, 10.99, 10.09], [3.66, 7.33, 12.66], [5.49, 9.16, 12.66], [5.49, 9.16, 15.25], [7.33, 7.33, 15.25], [3.66, 7.33, 17.84], [5.49, 9.16, 17.84], [5.43, 9.11, 20.51], [3.57, 7.33, 20.4], [3.61, 7.38, 23.85], [5.27, 9.02, 23.06], [3.43, 8.47, 42.76], [1.71, 8.23, 43.0], [1.11, 9.19, 41.53], [4.15, 7.33, 41.5], [3.55, 8.28, 39.93], [1.69, 8.27, 39.96], [1.11, 9.2, 38.42], [4.14, 7.35, 38.42], [3.55, 8.28, 36.88], [1.7, 8.27, 36.88], [1.11, 9.2, 35.35], [4.14, 7.36, 35.35], [3.55, 8.28, 33.81], [1.7, 8.27, 33.81], [1.11, 9.2, 32.27], [4.14, 7.36, 32.27], [3.55, 8.28, 30.74], [1.7, 8.27, 30.73], [1.1, 9.2, 29.19], [4.14, 7.36, 29.18], [3.53, 8.29, 27.62], [1.7, 8.25, 27.62], [1.05, 9.25, 26.15], [4.14, 7.29, 26.09], [3.43, 2.97, 42.76], [1.71, 2.73, 43.0], [1.11, 3.7, 41.53], [4.15, 1.84, 41.5], [3.55, 2.79, 39.93], [1.69, 2.78, 39.96], [1.11, 3.7, 38.42], [4.14, 1.86, 38.42], [3.55, 2.79, 36.88], [1.7, 2.78, 36.88], [1.11, 3.7, 35.35], [4.14, 1.86, 35.35], [3.55, 2.79, 33.81], [1.7, 2.78, 33.81], [1.11, 3.7, 32.27], [4.14, 1.86, 32.27], [3.56, 2.78, 30.75], [1.71, 2.77, 30.76], [1.11, 3.7, 29.26], [4.14, 1.86, 29.22], [3.56, 2.76, 27.66], [1.72, 2.74, 27.72], [1.02, 3.87, 26.49], [4.13, 1.85, 26.21], [5.87, 10.3, 42.76], [4.15, 10.06, 43.0], [3.55, 0.04, 41.53], [6.59, 9.16, 41.5], [5.99, 10.12, 39.93], [4.14, 10.1, 39.96], [3.56, 0.04, 38.42], [6.59, 9.19, 38.42], [6.0, 10.11, 36.88], [4.14, 10.1, 36.88], [3.55, 0.04, 35.35], [6.58, 9.19, 35.35], [6.0, 10.11, 33.81], [4.14, 10.1, 33.81], [3.55, 0.04, 32.27], [6.58, 9.19, 32.27], [6.0, 10.12, 30.74], [4.14, 10.1, 30.74], [3.55, 0.04, 29.23], [6.57, 9.2, 29.2], [5.99, 10.13, 27.62], [4.14, 10.09, 27.66], [3.4, 0.27, 26.42], [6.59, 9.14, 26.21], [5.87, 4.8, 42.76], [4.15, 4.57, 43.0], [3.55, 5.53, 41.53], [6.59, 3.67, 41.5], [5.99, 4.62, 39.93], [4.14, 4.61, 39.96], [3.56, 5.53, 38.42], [6.59, 3.69, 38.42], [6.0, 4.62, 36.88], [4.14, 4.61, 36.88], [3.55, 5.53, 35.35], [6.58, 3.69, 35.35], [6.0, 4.62, 33.81], [4.14, 4.61, 33.81], [3.55, 5.53, 32.27], [6.58, 3.69, 32.27], [6.0, 4.61, 30.74], [4.15, 4.6, 30.75], [3.55, 5.54, 29.24], [6.59, 3.69, 29.19], [6.02, 4.61, 27.62], [4.18, 4.57, 27.69], [3.45, 5.69, 26.46], [6.63, 3.68, 26.11], [0.98, 1.14, 42.76], [6.59, 0.9, 43.0], [5.99, 1.87, 41.53], [1.71, 0.01, 41.5], [1.11, 0.96, 39.93], [6.58, 0.95, 39.96], [6.0, 1.87, 38.42], [1.7, 0.03, 38.42], [1.11, 0.96, 36.88], [6.58, 0.95, 36.88], [6.0, 1.87, 35.35], [1.7, 0.03, 35.35], [1.11, 0.96, 33.81], [6.58, 0.95, 33.81], [6.0, 1.87, 32.27], [1.7, 0.03, 32.27], [1.11, 0.95, 30.74], [6.58, 0.95, 30.72], [5.99, 1.87, 29.18], [1.69, 0.03, 29.2], [1.07, 0.94, 27.65], [6.56, 0.96, 27.59], [5.91, 1.98, 26.09], [1.66, 10.99, 26.16], [0.98, 6.64, 42.76], [6.59, 6.4, 43.0], [5.99, 7.36, 41.53], [1.71, 5.5, 41.5], [1.11, 6.45, 39.93], [6.58, 6.44, 39.96], [6.0, 7.36, 38.42], [1.7, 5.52, 38.42], [1.11, 6.45, 36.88], [6.58, 6.44, 36.88], [6.0, 7.37, 35.35], [1.7, 5.52, 35.35], [1.11, 6.45, 33.81], [6.58, 6.44, 33.81], [6.0, 7.37, 32.27], [1.7, 5.52, 32.27], [1.11, 6.46, 30.75], [6.58, 6.44, 30.74], [5.99, 7.38, 29.23], [1.7, 5.53, 29.22], [1.11, 6.46, 27.65], [6.59, 6.42, 27.66], [5.87, 7.57, 26.41], [1.74, 5.45, 26.23]], "relaxed_positions_A": [[3.66, 3.66, 7.58], [1.83, 1.83, 7.4], [1.83, 1.83, 10.01], [7.33, 3.66, 10.09], [0.0, 0.0, 12.66], [1.83, 1.83, 12.66], [1.83, 1.83, 15.25], [3.66, 0.0, 15.25], [0.0, 0.0, 17.84], [1.83, 1.83, 17.84], [1.81, 1.81, 20.56], [0.03, 10.96, 20.52], [0.97, 0.26, 24.15], [2.47, 1.75, 23.07], [3.66, 7.32, 7.58], [1.83, 5.49, 7.4], [1.83, 5.49, 10.01], [7.33, 7.32, 10.09], [0.0, 3.66, 12.66], [1.83, 5.49, 12.66], [1.83, 5.49, 15.25], [3.66, 3.66, 15.25], [0.0, 3.66, 17.84], [1.83, 5.49, 17.84], [1.77, 5.5, 20.47], [7.3, 3.64, 20.48], [7.02, 4.04, 23.89], [1.6, 5.49, 23.04], [3.66, 10.99, 7.58], [1.83, 9.15, 7.4], [1.83, 9.16, 10.01], [7.33, 10.99, 10.09], [0.0, 7.33, 12.66], [1.83, 9.16, 12.66], [1.83, 9.16, 15.25], [3.66, 7.33, 15.25], [0.0, 7.33, 17.84], [1.83, 9.16, 17.84], [1.85, 9.17, 20.3], [7.3, 7.36, 20.46], [7.12, 7.35, 22.94], [1.53, 8.79, 24.06], [7.32, 3.66, 7.58], [5.49, 1.83, 7.4], [5.49, 1.83, 10.01], [3.66, 3.66, 10.09], [3.66, 0.0, 12.66], [5.49, 1.83, 12.66], [5.49, 1.83, 15.25], [7.33, 0.0, 15.25], [3.66, 0.0, 17.84], [5.49, 1.83, 17.84], [5.62, 1.84, 20.24], [3.74, 0.02, 20.44], [4.37, 0.23, 22.89], [6.28, 1.56, 23.95], [7.32, 7.32, 7.58], [5.49, 5.49, 7.4], [5.49, 5.49, 10.01], [3.66, 7.32, 10.09], [3.66, 3.66, 12.66], [5.49, 5.49, 12.66], [5.49, 5.49, 15.25], [7.33, 3.66, 15.25], [3.66, 3.66, 17.84], [5.49, 5.49, 17.84], [5.44, 5.51, 20.48], [3.71, 3.63, 20.42], [3.41, 3.93, 22.86], [5.26, 5.52, 23.18], [7.32, 10.99, 7.58], [5.49, 9.15, 7.4], [5.49, 9.16, 10.01], [3.66, 10.99, 10.09], [3.66, 7.33, 12.66], [5.49, 9.16, 12.66], [5.49, 9.16, 15.25], [7.33, 7.33, 15.25], [3.66, 7.33, 17.84], [5.49, 9.16, 17.84], [5.43, 9.1, 20.51], [3.57, 7.32, 20.4], [3.62, 7.4, 23.89], [5.26, 9.02, 23.04], [3.43, 8.47, 42.8], [1.72, 8.23, 43.04], [1.12, 9.2, 41.57], [4.16, 7.34, 41.54], [3.56, 8.29, 39.97], [1.7, 8.28, 39.99], [1.12, 9.2, 38.46], [4.15, 7.36, 38.46], [3.56, 8.29, 36.92], [1.71, 8.28, 36.92], [1.12, 9.2, 35.39], [4.15, 7.36, 35.39], [3.56, 8.29, 33.85], [1.71, 8.28, 33.85], [1.12, 9.2, 32.31], [4.15, 7.36, 32.31], [3.56, 8.28, 30.77], [1.71, 8.28, 30.77], [1.11, 9.2, 29.22], [4.15, 7.37, 29.22], [3.54, 8.28, 27.65], [1.71, 8.25, 27.66], [1.05, 9.25, 26.19], [4.14, 7.29, 26.13], [3.43, 2.98, 42.8], [1.72, 2.74, 43.04], [1.12, 3.7, 41.57], [4.16, 1.84, 41.54], [3.56, 2.79, 39.97], [1.7, 2.78, 39.99], [1.12, 3.71, 38.46], [4.15, 1.86, 38.46], [3.56, 2.79, 36.92], [1.71, 2.78, 36.92], [1.12, 3.71, 35.39], [4.15, 1.87, 35.39], [3.56, 2.79, 33.85], [1.71, 2.78, 33.85], [1.12, 3.71, 32.31], [4.15, 1.87, 32.31], [3.57, 2.78, 30.78], [1.72, 2.77, 30.79], [1.12, 3.71, 29.28], [4.15, 1.87, 29.26], [3.56, 2.76, 27.69], [1.72, 2.74, 27.75], [1.04, 3.85, 26.5], [4.11, 1.86, 26.21], [5.88, 10.3, 42.8], [4.16, 10.06, 43.04], [3.56, 0.04, 41.57], [6.6, 9.17, 41.54], [6.0, 10.12, 39.97], [4.15, 10.11, 39.99], [3.56, 0.04, 38.46], [6.59, 9.19, 38.46], [6.0, 10.12, 36.92], [4.15, 10.11, 36.92], [3.56, 0.04, 35.39], [6.59, 9.19, 35.39], [6.0, 10.12, 33.85], [4.15, 10.11, 33.85], [3.56, 0.04, 32.31], [6.59, 9.19, 32.31], [6.01, 10.12, 30.77], [4.15, 10.1, 30.78], [3.55, 0.05, 29.26], [6.58, 9.21, 29.23], [5.99, 10.12, 27.64], [4.14, 10.09, 27.68], [3.41, 0.26, 26.43], [6.58, 9.15, 26.22], [5.88, 4.81, 42.8], [4.16, 4.57, 43.04], [3.56, 5.53, 41.57], [6.6, 3.67, 41.54], [6.0, 4.62, 39.97], [4.15, 4.61, 39.99], [3.56, 5.54, 38.46], [6.59, 3.69, 38.46], [6.0, 4.62, 36.92], [4.15, 4.61, 36.92], [3.56, 5.54, 35.39], [6.59, 3.7, 35.39], [6.0, 4.62, 33.85], [4.15, 4.61, 33.85], [3.56, 5.54, 32.31], [6.59, 3.7, 32.31], [6.01, 4.62, 30.77], [4.16, 4.61, 30.78], [3.56, 5.54, 29.27], [6.6, 3.7, 29.23], [6.03, 4.61, 27.65], [4.19, 4.56, 27.71], [3.46, 5.66, 26.46], [6.64, 3.68, 26.13], [0.99, 1.15, 42.8], [6.6, 0.91, 43.04], [6.0, 1.87, 41.57], [1.72, 0.01, 41.54], [1.12, 0.96, 39.97], [6.59, 0.95, 39.99], [6.01, 1.87, 38.46], [1.71, 0.03, 38.46], [1.12, 0.96, 36.92], [6.59, 0.95, 36.92], [6.0, 1.88, 35.39], [1.71, 0.03, 35.39], [1.12, 0.96, 33.85], [6.59, 0.95, 33.85], [6.0, 1.88, 32.31], [1.71, 0.03, 32.31], [1.12, 0.95, 30.77], [6.59, 0.95, 30.76], [6.0, 1.87, 29.21], [1.7, 0.03, 29.24], [1.09, 0.94, 27.68], [6.57, 0.95, 27.62], [5.91, 1.97, 26.13], [1.67, 10.99, 26.19], [0.99, 6.64, 42.8], [6.6, 6.4, 43.04], [6.0, 7.37, 41.57], [1.72, 5.5, 41.54], [1.12, 6.46, 39.97], [6.59, 6.45, 39.99], [6.01, 7.37, 38.46], [1.71, 5.53, 38.46], [1.12, 6.45, 36.92], [6.59, 6.44, 36.92], [6.0, 7.37, 35.39], [1.71, 5.53, 35.39], [1.12, 6.45, 33.85], [6.59, 6.44, 33.85], [6.0, 7.37, 32.31], [1.71, 5.53, 32.31], [1.12, 6.46, 30.78], [6.59, 6.44, 30.77], [6.0, 7.39, 29.25], [1.71, 5.54, 29.25], [1.12, 6.46, 27.67], [6.6, 6.42, 27.69], [5.88, 7.55, 26.42], [1.73, 5.46, 26.25]], "largest_force_eV_per_A": 0.019}, "notes_on_the_results": {"warnings": ["Alone, the slab of SiC has states deep in its gap, as a face that isn't fully reconstructed does. Its bare levels, the dipole and the work may therefore be far from a real surface's, and so may the line-up where the crystals hardly bond.", "The joined cell has rearranged, moving an atom of Mg in MgS by 1.5 Å, and another search could end elsewhere."]}, "run_times": ["structure search with the learned potential PET-MAD and D3 (228 atoms): 863 s on 16 vCPUs (AMD EPYC).", "r²SCAN+rVV10 potentials and edges of a bulk crystal in our DFT code, 2 runs (2 atoms): 3 to 6 s each on 16 vCPUs (AMD EPYC, Intel Xeon).", "HSE06 band edges of a bulk crystal in our DFT code, 2 runs (2 atoms): 4 to 8 s each on 16 vCPUs (AMD EPYC, Intel Xeon).", "r²SCAN+rVV10 relaxation of a slab in our DFT code, 3 runs (84 to 228 atoms): 41 to 341 s each on 16 vCPUs (AMD EPYC, Intel Xeon).", "r²SCAN+rVV10 single point of a slab in our DFT code, 3 runs (84 to 228 atoms): 31 to 424 s each on 16 vCPUs (AMD EPYC, Intel Xeon)."]}